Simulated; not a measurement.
{"material": "I-42d CuAlSe₂(101) on P2₁/m TiS₃(001)", "family": "junctions of semiconductors and insulators", "design": {"substrate": "TiS3", "film": "CuAlSe2", "fit": 1}, "method": "One abrupt interface between two stoichiometric slabs in vacuum, at 0 K, with the film strained to the substrate. Indices are on the axes of each space group's standard setting. Each crystal was relaxed beforehand in r²SCAN+rVV10 in VASP. The learned potential PET-MAD ranked its faces and endings, and with D3 chose the arrangement, and but for magnetic metals and some other magnets set the film's thinning and inner displacements and each slab's far face, which DFT holds as they are. r²SCAN+rVV10 in our DFT code (PAW, 480 eV, dipole correction) relaxed up to 6 Å on each side of the interface, and the same atoms of each slab alone, for up to three pairs of endings. The values are those of the pair with the highest work of separation less the cost of its two cuts, which is the potential's less what the bare slabs gain in DFT. Band edges are those of the unstrained bulk crystals in HSE06, plus any spin–orbit shift from r²SCAN in VASP, lined up by the atoms' potentials in each slab's middle, and followed to the interface along any field there.", "check_against_measurements": {"summary": "The valence offsets were compared with published measurements on 103 pairs, whatever face was measured, and the conduction offsets on 40, many of them derived from measured gaps. They were 0.91 and 0.93 eV off (root mean square). Half of the valence offsets were within 0.38 eV, but 19 missed by over 1 eV, and the worst by 3.9 eV. Sorted afterwards, those with a face that is said to be made neutral by a partly filled plane, or with a warning of a field, did no better than predicting no change, and those with a gap of over 6 eV were about 1.2 eV off. The work and the dipole are unchecked. About a fifth of the library was added after this comparison: most of its magnets, ordered alloys and semimetals, every crystal of over 24 atoms, and those with Pr, Nd or a noble gas.", "properties": {"valence offset": {"bar": "missed, with a mean error in a change of 0.92 eV, against a bar of 0.35 and 1.76 for predicting no change", "least_change_taken_as_resolved": "0.95 eV"}, "conduction offset": {"bar": "missed, with a mean error in a change of 0.70 eV, against a bar of 0.35 and 1.42 for predicting no change", "least_change_taken_as_resolved": "0.95 eV"}}}, "known_limit": "Our DFT code often warns that a k-mesh, which is shifted off Γ, lacks the crystal's symmetry. For 107 bulk crystals with that warning, the HSE06 gaps were within 0.1 eV of VASP's. Its effect on the slabs is untested.", "warnings": ["Nothing tests how far the two crystals would react in time, or whether this interface could be grown. Other faces, endings or oxygen contents can give very different values."], "caution": "Some of these results are doubtful; see the notes after them.", "substrate": {"formula": "TiS3", "space_group": "P2_1/m", "lattice_lengths_A": [4.988, 3.403, 8.81], "face": "(001)", "cells_in_the_ending": 1, "outer_planes_before_relaxing": "S₂, Ti at 1.5 Å, S at 2.4 Å", "on_the_relaxed_bare_face": "each element's outermost atom lies at a depth of 0.0 Å for S and 1.5 Å for Ti", "hse06_gap_eV": 1.09, "r2scan_rvv10_gap_without_spin_orbit_coupling_eV": 0.49, "spin_orbit_coupling_included": false, "bare_ionisation_energy_eV": 5.85, "bare_electron_affinity_eV": 4.76}, "film": {"formula": "CuAlSe2", "space_group": "I-42d", "lattice_lengths_A": [5.575, 5.575, 11.013], "face": "(101)", "cells_in_the_ending": 1, "outer_planes_before_relaxing": "Cu, Se at 0.6 Å, Cu at 1.2 Å, Se at 1.9 Å", "on_the_relaxed_bare_face": "each element's outermost atom lies at a depth of 0.0 Å for Se, 0.7 Å for Cu and 2.1 Å for Al", "note": "The lattice lengths are the unstrained crystal's, and the bare levels the strained film's.", "hse06_gap_eV": 2.31, "r2scan_rvv10_gap_without_spin_orbit_coupling_eV": 1.52, "spin_orbit_coupling_included": true, "bare_ionisation_energy_eV": 5.83, "bare_electron_affinity_eV": 3.52}, "fit": "3 cells of CuAlSe₂(101) on 6 of TiS₃(001), with [11-1] along [010], in 101.8 Å² and 264 atoms; the film is strained by +0.5% and −1.9% in the plane and +0.8% along its normal", "values": {"valence_offset_eV": 0.13, "conduction_offset_eV": 1.35, "work_of_separation_J_per_m2": 0.27, "shortest_distance_across_A": 2.23, "interface_dipole_eV": 0.11, "alignment": "between types I and II, as the two valence edges are nearly level"}, "standard_errors": {"valence_offset_eV": 0.2, "conduction_offset_eV": 0.2, "interface_dipole_eV": 0.2}, "definitions": {"valence_offset_eV": "The film's valence edge less the substrate's.", "conduction_offset_eV": "The film's conduction edge less the substrate's.", "work_of_separation_J_per_m2": "The energy to part the interface into two relaxed slabs, with the film still strained.", "shortest_distance_across_A": "The shortest distance between an atom of the substrate and one of the film.", "interface_dipole_eV": "How far joining raises the film's levels against the substrate's, from where a common vacuum level puts them.", "standard_errors": "Rough allowances for tied endings, a field in a slab, charge in r²SCAN's bands or a semimetal's gap on the k-mesh. They aren't statistical, and leave out the method's own error."}, "search": ["the learned potential PET-MAD, with D3's dispersion, relaxed 32 placings of 2 pairs of endings, and has a work of separation of 0.32 J/m² for this one", "TiS₃ ends, before relaxing and in one cell of its face, in S₂, Ti at 1.5 Å, S at 2.4 Å", "CuAlSe₂ ends, before relaxing and in one cell of its face, in Cu, Se at 0.6 Å, Cu at 1.2 Å, Se at 1.9 Å"], "other_endings": ["in the same DFT with CuAlSe₂ ending in Se, Al at 0.6 Å, Se at 1.2 Å, Al at 1.9 Å, which ranks 0.06 J/m² behind: valence offset −0.25 eV, conduction offset +0.97 eV, dipole −0.03 eV and work of separation 0.21 J/m², with a bare ionisation energy of 6.07 eV for CuAlSe₂ and Se–S nearest across (its joined cell's furthest atom, of Al, moved 0.91 Å)"], "bonding": "shortest distance across 2.23 Å (Cu–S, the film's atom first); contacts within 1.17 times their covalent radii and 0.7 Å of both atoms' shortest: Cu–S 2.9 per nm² at 2.23–2.26 Å", "structure": {"cell_A": [[6.806, 0.0, 0.0], [0.0, 14.964, 0.0], [0.0, 0.0, 64.0]], "symbols": "S S Ti S S Ti S S S S Ti S S Ti S S S S Ti S S Ti S S S S Ti S S Ti S S S S Ti S S Ti S S S S Ti S S Ti S S S S Ti S S Ti S S S S Ti S S Ti S S S S Ti S S Ti S S S S Ti S S Ti S S S S Ti S S Ti S S S S Ti S S Ti S S S S Ti S S Ti S S S S Ti S S Ti S S S S Ti S S Ti S S S S Ti S S Ti S S S S Ti S S Ti S S S S Ti S S Ti S S Se Al Se Al Se Cu Se Cu Se Al Se Al Se Cu Se Cu Se Al Se Al Se Cu Se Cu Se Al Se Al Se Cu Se Cu Se Al Se Al Se Cu Se Cu Se Al Se Al Se Cu Se Cu Se Al Se Al Se Cu Se Cu Se Al Se Al Se Cu Se Cu Se Al Se Al Se Cu Se Cu Se Al Se Al Se Cu Se Cu Se Al Se Al Se Cu Se Cu Se Al Se Al Se Cu Se Cu Se Al Se Al Se Cu Se Cu Se Al Se Al Se Cu Se Cu Se Al Se Al Se Cu Se Cu", "substrate_atoms": 144, "positions_from_the_learned_potential_A": [[0.86, 4.88, 7.15], [0.84, 1.92, 7.16], [2.55, 0.9, 8.65], [2.55, 3.4, 9.55], [0.85, 0.9, 10.42], [0.85, 3.39, 11.31], [2.55, 2.37, 12.8], [2.55, 4.4, 12.83], [0.85, 1.03, 15.86], [0.85, 3.06, 15.89], [2.55, 2.03, 17.38], [2.55, 4.53, 18.28], [0.85, 2.03, 19.15], [0.85, 4.53, 20.05], [2.55, 3.51, 21.54], [2.55, 0.55, 21.56], [0.85, 2.17, 24.6], [0.85, 4.2, 24.63], [2.55, 3.17, 26.12], [2.54, 0.69, 26.99], [0.85, 3.17, 27.88], [0.84, 0.69, 28.75], [2.6, 4.57, 30.18], [2.54, 1.61, 30.33], [0.86, 9.86, 7.15], [0.84, 6.91, 7.16], [2.55, 5.89, 8.65], [2.55, 8.39, 9.55], [0.85, 5.89, 10.42], [0.85, 8.38, 11.31], [2.55, 7.36, 12.8], [2.55, 9.39, 12.83], [0.85, 6.02, 15.86], [0.85, 8.05, 15.89], [2.55, 7.02, 17.38], [2.55, 9.52, 18.28], [0.85, 7.02, 19.15], [0.85, 9.52, 20.05], [2.55, 8.49, 21.54], [2.55, 5.53, 21.56], [0.85, 7.16, 24.6], [0.85, 9.18, 24.63], [2.55, 8.16, 26.12], [2.57, 5.69, 27.01], [0.86, 8.16, 27.88], [0.87, 5.69, 28.76], [2.56, 9.54, 30.12], [2.49, 6.6, 30.49], [0.86, 14.85, 7.15], [0.84, 11.9, 7.16], [2.55, 10.88, 8.65], [2.55, 13.37, 9.55], [0.85, 10.88, 10.42], [0.85, 13.37, 11.31], [2.55, 12.34, 12.8], [2.55, 14.37, 12.83], [0.85, 11.01, 15.86], [0.85, 13.04, 15.89], [2.55, 12.01, 17.38], [2.55, 14.51, 18.28], [0.85, 12.01, 19.15], [0.85, 14.51, 20.05], [2.55, 13.48, 21.54], [2.55, 10.52, 21.56], [0.85, 12.14, 24.6], [0.85, 14.17, 24.63], [2.55, 13.15, 26.12], [2.55, 10.67, 27.02], [0.85, 13.13, 27.88], [0.84, 10.65, 28.79], [2.5, 14.56, 30.08], [2.63, 11.55, 30.52], [4.26, 4.88, 7.15], [4.25, 1.92, 7.16], [5.96, 0.9, 8.65], [5.96, 3.4, 9.55], [4.25, 0.9, 10.42], [4.25, 3.39, 11.31], [5.96, 2.37, 12.8], [5.96, 4.4, 12.83], [4.25, 1.03, 15.86], [4.25, 3.06, 15.89], [5.96, 2.03, 17.38], [5.96, 4.53, 18.28], [4.25, 2.03, 19.15], [4.25, 4.53, 20.05], [5.96, 3.51, 21.54], [5.96, 0.55, 21.56], [4.25, 2.17, 24.6], [4.25, 4.2, 24.63], [5.96, 3.17, 26.12], [5.94, 0.69, 27.01], [4.26, 3.17, 27.88], [4.23, 0.68, 28.77], [6.03, 4.6, 30.11], [5.95, 1.61, 30.47], [4.26, 9.86, 7.15], [4.25, 6.91, 7.16], [5.96, 5.89, 8.65], [5.96, 8.39, 9.55], [4.25, 5.89, 10.42], [4.25, 8.38, 11.31], [5.96, 7.36, 12.8], [5.96, 9.39, 12.83], [4.25, 6.02, 15.86], [4.25, 8.05, 15.89], [5.96, 7.02, 17.38], [5.96, 9.52, 18.28], [4.25, 7.02, 19.15], [4.25, 9.52, 20.05], [5.96, 8.49, 21.54], [5.96, 5.53, 21.56], [4.25, 7.16, 24.6], [4.25, 9.18, 24.63], [5.96, 8.16, 26.12], [5.96, 5.67, 27.0], [4.26, 8.15, 27.88], [4.29, 5.67, 28.77], [5.92, 9.59, 30.19], [5.94, 6.62, 30.34], [4.26, 14.85, 7.15], [4.25, 11.9, 7.16], [5.96, 10.88, 8.65], [5.96, 13.37, 9.55], [4.25, 10.88, 10.42], [4.25, 13.37, 11.31], [5.96, 12.34, 12.8], [5.96, 14.37, 12.83], [4.25, 11.01, 15.86], [4.25, 13.04, 15.89], [5.96, 12.01, 17.38], [5.96, 14.51, 18.28], [4.25, 12.01, 19.15], [4.25, 14.51, 20.05], [5.96, 13.48, 21.54], [5.96, 10.52, 21.56], [4.25, 12.14, 24.6], [4.25, 14.17, 24.63], [5.96, 13.15, 26.12], [5.96, 10.65, 27.01], [4.25, 13.14, 27.88], [4.27, 10.67, 28.77], [5.93, 14.55, 30.17], [5.99, 11.62, 30.35], [1.56, 2.44, 56.85], [5.0, 5.91, 55.6], [0.51, 5.98, 55.88], [1.51, 3.97, 55.08], [3.8, 4.36, 54.31], [4.94, 2.27, 53.87], [0.39, 2.98, 53.17], [1.59, 1.0, 52.55], [6.13, 6.43, 51.87], [0.47, 4.43, 51.28], [0.47, 14.91, 50.65], [3.89, 2.94, 50.02], [6.15, 3.44, 49.41], [0.51, 1.43, 48.76], [5.05, 6.93, 48.14], [6.19, 4.91, 47.5], [6.19, 0.44, 46.88], [2.79, 3.41, 46.26], [5.05, 3.91, 45.63], [6.21, 1.92, 45.0], [1.66, 2.42, 44.39], [5.09, 5.4, 43.74], [0.56, 5.91, 43.13], [1.7, 3.89, 42.49], [3.97, 4.41, 41.86], [5.1, 2.4, 41.24], [0.56, 2.9, 40.62], [1.71, 0.9, 39.99], [6.24, 6.39, 39.38], [0.6, 4.38, 38.73], [0.6, 14.87, 38.11], [4.08, 2.92, 37.5], [6.33, 3.39, 36.85], [0.63, 1.38, 36.21], [5.12, 6.84, 35.65], [6.23, 4.82, 34.91], [6.38, 0.34, 34.33], [5.59, 8.56, 34.14], [5.08, 4.12, 33.04], [5.87, 1.98, 32.69], [6.1, 12.42, 56.85], [2.73, 0.92, 55.6], [5.05, 0.99, 55.88], [6.05, 13.95, 55.08], [1.53, 14.34, 54.31], [2.67, 12.25, 53.87], [4.93, 12.96, 53.17], [6.13, 10.98, 52.55], [3.87, 1.44, 51.87], [5.01, 14.41, 51.28], [5.0, 9.92, 50.65], [1.62, 12.92, 50.02], [3.89, 13.41, 49.41], [5.05, 11.41, 48.76], [2.78, 1.94, 48.14], [3.92, 14.88, 47.5], [3.92, 10.41, 46.88], [0.52, 13.39, 46.26], [2.78, 13.89, 45.63], [3.94, 11.9, 45.0], [6.2, 12.39, 44.39], [2.82, 0.41, 43.74], [5.1, 0.92, 43.13], [6.24, 13.87, 42.49], [1.7, 14.38, 41.86], [2.83, 12.37, 41.24], [5.09, 12.87, 40.62], [6.25, 10.88, 39.99], [3.98, 1.4, 39.38], [5.14, 14.36, 38.73], [5.14, 9.88, 38.11], [1.74, 12.85, 37.45], [4.03, 13.32, 36.9], [5.13, 11.33, 36.17], [2.93, 1.8, 35.74], [4.1, 14.78, 35.0], [4.0, 10.34, 34.28], [3.24, 3.56, 34.29], [3.09, 14.19, 33.03], [3.17, 11.91, 32.68], [3.83, 7.43, 56.85], [0.47, 10.9, 55.6], [2.78, 10.97, 55.88], [3.78, 8.96, 55.08], [6.07, 9.35, 54.31], [0.4, 7.26, 53.87], [2.66, 7.97, 53.17], [3.86, 5.99, 52.55], [1.6, 11.42, 51.87], [2.74, 9.42, 51.28], [2.73, 4.93, 50.65], [6.16, 7.93, 50.02], [1.62, 8.42, 49.41], [2.78, 6.42, 48.76], [0.51, 11.91, 48.14], [1.65, 9.9, 47.5], [1.65, 5.42, 46.88], [5.06, 8.4, 46.26], [0.51, 8.9, 45.63], [1.67, 6.91, 45.0], [3.93, 7.41, 44.39], [0.55, 10.39, 43.74], [2.83, 10.9, 43.13], [3.97, 8.88, 42.49], [6.24, 9.39, 41.86], [0.56, 7.38, 41.24], [2.82, 7.88, 40.62], [3.98, 5.89, 39.99], [1.71, 11.38, 39.38], [2.87, 9.37, 38.73], [2.87, 4.89, 38.11], [6.28, 7.87, 37.46], [1.75, 8.36, 36.88], [2.84, 6.36, 36.19], [0.61, 11.79, 35.62], [1.74, 9.76, 34.92], [1.72, 5.37, 34.31], [1.19, 13.5, 34.14], [0.71, 9.04, 32.97], [1.74, 6.99, 32.56]], "relaxed_positions_A": [[0.86, 4.88, 7.15], [0.84, 1.92, 7.16], [2.55, 0.9, 8.65], [2.55, 3.4, 9.55], [0.85, 0.9, 10.42], [0.85, 3.39, 11.31], [2.55, 2.37, 12.8], [2.55, 4.4, 12.83], [0.85, 1.03, 15.86], [0.85, 3.06, 15.89], [2.55, 2.03, 17.38], [2.55, 4.53, 18.28], [0.85, 2.03, 19.15], [0.85, 4.53, 20.05], [2.55, 3.51, 21.54], [2.55, 0.55, 21.56], [0.85, 2.17, 24.6], [0.85, 4.2, 24.63], [2.55, 3.17, 26.12], [2.55, 0.69, 26.99], [0.85, 3.17, 27.89], [0.84, 0.69, 28.77], [2.61, 4.58, 30.19], [2.55, 1.61, 30.36], [0.86, 9.86, 7.15], [0.84, 6.91, 7.16], [2.55, 5.89, 8.65], [2.55, 8.39, 9.55], [0.85, 5.89, 10.42], [0.85, 8.38, 11.31], [2.55, 7.36, 12.8], [2.55, 9.39, 12.83], [0.85, 6.02, 15.86], [0.85, 8.05, 15.89], [2.55, 7.02, 17.38], [2.55, 9.52, 18.28], [0.85, 7.02, 19.15], [0.85, 9.52, 20.05], [2.55, 8.49, 21.54], [2.55, 5.53, 21.56], [0.85, 7.16, 24.6], [0.85, 9.18, 24.63], [2.55, 8.16, 26.12], [2.56, 5.68, 27.02], [0.85, 8.16, 27.89], [0.86, 5.69, 28.78], [2.54, 9.54, 30.14], [2.47, 6.6, 30.53], [0.86, 14.85, 7.15], [0.84, 11.9, 7.16], [2.55, 10.88, 8.65], [2.55, 13.37, 9.55], [0.85, 10.88, 10.42], [0.85, 13.37, 11.31], [2.55, 12.34, 12.8], [2.55, 14.37, 12.83], [0.85, 11.01, 15.86], [0.85, 13.04, 15.89], [2.55, 12.01, 17.38], [2.55, 14.51, 18.28], [0.85, 12.01, 19.15], [0.85, 14.51, 20.05], [2.55, 13.48, 21.54], [2.55, 10.52, 21.56], [0.85, 12.14, 24.6], [0.85, 14.17, 24.63], [2.55, 13.15, 26.12], [2.56, 10.67, 27.02], [0.85, 13.14, 27.89], [0.84, 10.66, 28.79], [2.51, 14.55, 30.08], [2.64, 11.55, 30.54], [4.26, 4.88, 7.15], [4.25, 1.92, 7.16], [5.96, 0.9, 8.65], [5.96, 3.4, 9.55], [4.25, 0.9, 10.42], [4.25, 3.39, 11.31], [5.96, 2.37, 12.8], [5.96, 4.4, 12.83], [4.25, 1.03, 15.86], [4.25, 3.06, 15.89], [5.96, 2.03, 17.38], [5.96, 4.53, 18.28], [4.25, 2.03, 19.15], [4.25, 4.53, 20.05], [5.96, 3.51, 21.54], [5.96, 0.55, 21.56], [4.25, 2.17, 24.6], [4.25, 4.2, 24.63], [5.96, 3.17, 26.12], [5.94, 0.69, 27.01], [4.25, 3.17, 27.89], [4.23, 0.69, 28.78], [6.02, 4.58, 30.12], [5.95, 1.61, 30.49], [4.26, 9.86, 7.15], [4.25, 6.91, 7.16], [5.96, 5.89, 8.65], [5.96, 8.39, 9.55], [4.25, 5.89, 10.42], [4.25, 8.38, 11.31], [5.96, 7.36, 12.8], [5.96, 9.39, 12.83], [4.25, 6.02, 15.86], [4.25, 8.05, 15.89], [5.96, 7.02, 17.38], [5.96, 9.52, 18.28], [4.25, 7.02, 19.15], [4.25, 9.52, 20.05], [5.96, 8.49, 21.54], [5.96, 5.53, 21.56], [4.25, 7.16, 24.6], [4.25, 9.18, 24.63], [5.96, 8.16, 26.12], [5.96, 5.67, 27.0], [4.26, 8.15, 27.89], [4.29, 5.67, 28.77], [5.92, 9.58, 30.19], [5.92, 6.6, 30.37], [4.26, 14.85, 7.15], [4.25, 11.9, 7.16], [5.96, 10.88, 8.65], [5.96, 13.37, 9.55], [4.25, 10.88, 10.42], [4.25, 13.37, 11.31], [5.96, 12.34, 12.8], [5.96, 14.37, 12.83], [4.25, 11.01, 15.86], [4.25, 13.04, 15.89], [5.96, 12.01, 17.38], [5.96, 14.51, 18.28], [4.25, 12.01, 19.15], [4.25, 14.51, 20.05], [5.96, 13.48, 21.54], [5.96, 10.52, 21.56], [4.25, 12.14, 24.6], [4.25, 14.17, 24.63], [5.96, 13.15, 26.12], [5.96, 10.65, 27.01], [4.25, 13.14, 27.89], [4.27, 10.67, 28.79], [5.93, 14.55, 30.18], [6.01, 11.61, 30.38], [1.57, 2.45, 56.85], [5.01, 5.92, 55.6], [0.51, 5.99, 55.88], [1.52, 3.98, 55.08], [3.81, 4.37, 54.31], [4.94, 2.28, 53.87], [0.4, 2.99, 53.17], [1.6, 1.01, 52.56], [6.14, 6.44, 51.88], [0.48, 4.44, 51.28], [0.47, 14.92, 50.65], [3.9, 2.95, 50.02], [6.16, 3.45, 49.41], [0.51, 1.44, 48.76], [5.06, 6.94, 48.15], [6.2, 4.92, 47.51], [6.2, 0.44, 46.88], [2.79, 3.42, 46.26], [5.05, 3.92, 45.64], [6.21, 1.93, 45.0], [1.67, 2.43, 44.4], [5.1, 5.41, 43.75], [0.56, 5.92, 43.13], [1.71, 3.9, 42.49], [3.97, 4.41, 41.86], [5.11, 2.41, 41.25], [0.56, 2.91, 40.62], [1.72, 0.91, 39.99], [6.25, 6.4, 39.38], [0.61, 4.39, 38.73], [0.61, 14.88, 38.11], [4.07, 2.92, 37.52], [6.32, 3.4, 36.85], [0.63, 1.39, 36.23], [5.13, 6.85, 35.65], [6.23, 4.83, 34.93], [6.36, 0.36, 34.33], [5.56, 8.56, 34.13], [5.07, 4.15, 33.03], [5.88, 2.01, 32.71], [6.11, 12.43, 56.85], [2.74, 0.93, 55.6], [5.05, 1.0, 55.88], [6.05, 13.96, 55.08], [1.54, 14.35, 54.31], [2.67, 12.26, 53.87], [4.94, 12.97, 53.17], [6.14, 10.99, 52.56], [3.87, 1.45, 51.88], [5.02, 14.42, 51.28], [5.01, 9.93, 50.65], [1.63, 12.92, 50.02], [3.89, 13.42, 49.41], [5.05, 11.42, 48.76], [2.79, 1.95, 48.15], [3.93, 14.89, 47.51], [3.93, 10.42, 46.88], [0.52, 13.4, 46.26], [2.78, 13.9, 45.64], [3.94, 11.91, 45.0], [6.2, 12.4, 44.4], [2.83, 0.42, 43.75], [5.1, 0.93, 43.13], [6.24, 13.88, 42.49], [1.71, 14.39, 41.86], [2.84, 12.38, 41.25], [5.1, 12.88, 40.62], [6.26, 10.89, 39.99], [3.98, 1.41, 39.38], [5.14, 14.37, 38.73], [5.15, 9.89, 38.11], [1.74, 12.86, 37.46], [4.03, 13.33, 36.89], [5.13, 11.34, 36.19], [2.93, 1.82, 35.74], [4.09, 14.8, 35.01], [4.0, 10.36, 34.28], [3.22, 3.56, 34.27], [3.05, 14.22, 33.03], [3.23, 11.95, 32.69], [3.84, 7.44, 56.85], [0.47, 10.91, 55.6], [2.78, 10.98, 55.88], [3.78, 8.97, 55.08], [6.07, 9.36, 54.31], [0.41, 7.27, 53.87], [2.67, 7.98, 53.17], [3.87, 6.0, 52.56], [1.6, 11.43, 51.88], [2.75, 9.43, 51.28], [2.74, 4.94, 50.65], [6.17, 7.94, 50.02], [1.62, 8.43, 49.41], [2.78, 6.43, 48.76], [0.52, 11.92, 48.15], [1.66, 9.91, 47.51], [1.66, 5.43, 46.88], [5.06, 8.41, 46.26], [0.52, 8.91, 45.64], [1.67, 6.92, 45.0], [3.94, 7.42, 44.4], [0.56, 10.4, 43.75], [2.83, 10.91, 43.13], [3.97, 8.89, 42.49], [6.24, 9.4, 41.86], [0.57, 7.39, 41.25], [2.83, 7.89, 40.62], [3.99, 5.9, 39.99], [1.71, 11.39, 39.38], [2.87, 9.38, 38.73], [2.88, 4.9, 38.11], [6.29, 7.88, 37.48], [1.75, 8.37, 36.88], [2.85, 6.36, 36.21], [0.62, 11.79, 35.62], [1.73, 9.76, 34.93], [1.71, 5.38, 34.31], [1.16, 13.49, 34.13], [0.7, 9.06, 32.97], [1.72, 7.01, 32.58]], "largest_force_eV_per_A": 0.027}, "notes_on_the_results": {"warnings": ["In r²SCAN's narrower gaps the two crystals' bands overlap, so charge that passes between them may make the offsets too small.", "Alone, the slab of CuAlSe₂ has rearranged, moving an atom of Cu by 1.2 Å. Its bare levels are that slab's, and the work is measured against it."]}, "run_times": ["structure search with the learned potential PET-MAD and D3 (264 atoms): 696 s on 16 vCPUs (AMD EPYC).", "r²SCAN+rVV10 potentials and edges of a bulk crystal in our DFT code, 2 runs (8 atoms): 4 to 7 s each on 16 vCPUs (AMD EPYC).", "HSE06 band edges of a bulk crystal in our DFT code, 2 runs (8 atoms): 6 to 10 s each on 16 vCPUs (AMD EPYC).", "r²SCAN+rVV10 relaxation of a slab in our DFT code, 2 runs (264 atoms): 799 to 1,163 s each on 60 vCPUs (Intel Xeon).", "r²SCAN+rVV10 single point of a slab in our DFT code, 2 runs (264 atoms): 535 to 825 s each on 60 vCPUs (Intel Xeon).", "r²SCAN+rVV10 relaxation of a slab in our DFT code, 3 runs (120 to 144 atoms): 374 to 594 s each on 16 vCPUs (Intel Xeon).", "r²SCAN+rVV10 single point of a slab in our DFT code, 3 runs (120 to 144 atoms): 113 to 166 s each on 16 vCPUs (Intel Xeon)."]}